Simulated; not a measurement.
{"formula": "Pb4Ti2Ta2O13", "space_group": "Imm2", "property": "Bader charges", "method": {"name": "r²SCAN, with Bader's analysis of the density", "program": "our DFT code", "known_error": "In our tests on over 100 crystals, our DFT code's and VASP's mean charges of an element differed by 0.01 e in the median, and by about 0.3 e at most, in perchlorates, where our DFT code's match a calculation with all the electrons."}, "notes": ["Sites are numbered by element in the order of the structure's list, and are given only where an element's atoms differ by 0.05 e or more.", "A Bader charge is not an oxidation state: in a salt it's usually smaller, and in an alloy it also counts how the atoms share the space.", "Our own script averages the atoms' charges, and gives any maximum of the density on a bond between two like atoms of a non-metal or metalloid to those atoms.", "The values leave out spin–orbit coupling.", "The remaining notes are on the crystal's structure and ground state.", "The gap in r²SCAN is typically 20 to 30% too narrow, by our tests.", "With spin–orbit coupling a gap in r²SCAN is usually too narrow, so it needn't be nearer the real one than the gap without."], "values": {"mean_charges_e": {"Pb": 1.4, "Ti": 2.38, "Ta": 3.04, "O": -1.26}, "charges_of_unlike_sites_e": {"O1": -1.2, "O2": -1.19, "O3": -1.32, "O4": -1.26, "O5": -1.3, "O6": -1.26, "O7": -1.28}, "mean_basin_volumes_Å3": {"Pb": 21.1, "Ti": 6.9, "Ta": 8.9, "O": 13.1}}, "structure": {"cell": {"a": 7.353, "b": 7.42, "c": 10.499}, "sites": [["Pb", "4c", 0.2552, 0, 0], ["Pb", "4d", 0, 0.2626, 0.2409], ["Ti", "4c", 0.2477, 0, 0.5021], ["Ta", "4d", 0, 0.2511, 0.7563], ["O", "2a", 0, 0, 0.1216], ["O", "2a", 0, 0, 0.4526], ["O", "2a", 0, 0, 0.8277], ["O", "2b", 0, 0.5, 0.0769], ["O", "2b", 0, 0.5, 0.6903], ["O", "8e", 0.1887, 0.3112, 0.8845], ["O", "8e", 0.1971, 0.1963, 0.6346]], "relaxed_in": "r²SCAN", "starting_structure": "a guess, made by putting other elements into another crystal's structure, and relaxing or resizing it with learned potentials"}, "ground_state": {"method": "r²SCAN", "program": "our DFT code", "energy_above_hull_meV_per_atom": 0, "magnetic_order": "none"}, "run_times": {"this_property": ["Our DFT code, r²SCAN single point with Bader charges (21 atoms, 5×5×5 k-mesh): 40 s on 4 vCPUs (AMD EPYC)."]}}